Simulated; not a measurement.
{"property": "cleavage with guests", "host": "Ge", "host_structure": "diamond-cubic", "plane": "(1 1 1)", "guest": "P on Ge sites", "coverage": "1.79 per nm², which is 1 in 4 of the plane's own cells", "series": ["The cleavage of diamond-cubic Ge on (1 1 1), with guests on Ge sites, 1 in 4 cells", "The cleavage of diamond-cubic Ge on (1 1 1), with P on Ge sites"], "definition": "The guests lie in an ordered sheet at the cut. The work of separation is the energy to part the crystal at a cut, per unit area, and so is the sum of the two new faces' energies. The rigid one moves the two sides apart with no atom relaxed, and the traction is its slope with the opening. The relaxed work's change for each guest is the guest's energy on the new face less that in the crystal, which is the segregation energy in Rice and Wang's theory of embrittlement. A negative one weakens the crystal. The number of guests is fixed, as in a fast fracture, and every cell is neutral. The relaxed work takes them from their lowest form in the crystal to their lowest on a face, and the rigid one parts the crystal as it has relaxed around them. The rigid values are those of one cut. The cut one layer further along, or one that leaves the guests on the other half, can be weaker. Other defects of the same atoms in the crystal, such as an interstitial guest beside a vacancy, weren't searched, and may be lower. The z axis is the plane's normal, so a slab's upper face is (1 1 1).", "method": "r²SCAN in VASP 6.6.1 (a patched build), on 40 sites that are 16.4 Å thick, in a cell of 8.03 × 8.03 Å at 60°, with about 12.5 Å of vacuum once they're apart. The learned potential PET-MAD ranked the plane's cuts, of which r²SCAN's lowest was taken, and searched the clean faces for a reconstruction in this cell. It then relaxed the guest from the faces' outermost Ge sites, and from each sort of Ge site in the crystal, in 95 relaxations. r²SCAN relaxed the lowest forms, and every value and structure here is DFT's. In the crystal the plane's lattice and the cell's lean were held, and its height relaxed on the coarser mesh, so the traction at no opening isn't quite zero. Moments were tried with the guest in the crystal and on a face. Proposed forms in which a layer peels off, or a whole dense plane of a clean face slides onto other sites, were left out, since in a metastable crystal they begin another phase. The slab's middle, with 8 of its atoms, was held as in the crystal. The rest was relaxed on 9 k-points, and the energy is on 16 k-points, with Gaussian smearing of 0.1 eV and, where its faces differ, a dipole correction. A relaxation had that only if the slab has a gap and its two vacuum levels differ by over 1 eV. The closed cell has the same points in the plane, and its cut was opened by lengthening its third vector, with fewer points along that as it opens. All values are from plane waves to 600 eV and the PAW datasets Ge_d_GW and P_h. Stresses were corrected for the basis's Pulay stress. Moments, parallel on each face, were tried on the atoms that lose bonds, in the rigid cut and in any low slab with a gap under 0.6 eV. A magnetic state is given if it's over 4 meV lower, so where moments are just setting in, a traction can be too high by a few per cent of the peak. PBEsol and r²SCAN+rVV10 repeated the key energies, and the traction at r²SCAN's peak, as single points on its structures, strained to their own lattices, but for r²SCAN+rVV10, which is on r²SCAN's. HSE06 repeated the relaxed work on the unstrained structures and 4 k-points, with r²SCAN's change to the finer mesh added. The other functionals had the starting moments of r²SCAN's magnetic states, and tried no others. Bader's charges are from critic2. In Si's buckled faces they make the raised atoms positive, though those are usually held to take the electrons, so they aren't a measure of how the dangling bonds are filled. Neighbours are listed out to 3.00 Å, or to 1.22 times the nearest one's distance if that is more, and gaps are those on the k-mesh. There is no spin–orbit coupling, zero-point motion or temperature.", "known_errors": "Values of this sort haven't been checked against measurements. In a few tests, a finer k-mesh, a thicker slab or single points in a second code, our DFT code, moved a guest's change in the relaxed work by about 0.01 eV, or under 1% of its cell's work. A harder search of 9 random cases moved none by over 0.01 eV. Those forms are included, but a face, or a guest on a site, may have a lower one too. The changes in the rigid work and the traction depend far more on the guest's form, and on how it lies to the cut: with N in AlN, two equally low forms give the first as 0.0 and −1.0 eV. ", "agreement_on_that_change": "The methods agree on the sign. They span 0.69 eV, or 55% of their mean size.", "change_in_the_rigid_work_eV_per_guest": {"PBEsol": -1.07, "r2SCAN+rVV10": -1.28}, "change_in_the_peak_traction_percent": {"r2SCAN": -14.0, "PBEsol": -10.5, "r2SCAN+rVV10": -13.6}, "agreement_on_the_traction's_change": "The methods agree on the sign. They span 3.5 percentage points, or 28% of their mean size.", "relaxed_work_of_separation_J_per_m2": {"with_guests": {"r2SCAN": 1.956, "PBEsol": 1.87, "r2SCAN+rVV10": 2.22, "HSE06": 1.923}, "clean": {"r2SCAN": 2.33, "PBEsol": 2.13, "r2SCAN+rVV10": 2.59, "HSE06": 2.38}}, "peak_traction_GPa": {"with_guests": {"r2SCAN": 14.5, "PBEsol": 14.2, "r2SCAN+rVV10": 15.1}, "clean": {"r2SCAN": 16.8, "PBEsol": 15.9, "r2SCAN+rVV10": 17.4}}, "cut": {"bonds_broken_in_the_cell": "4 Ge–Ge of 2.46 Å", "outermost_atoms": "4 Ge on both faces", "gap_between_its_atomic_planes_ang": 2.46}, "perfect_crystal_r2SCAN": {"space_group": "Fd-3m (227)", "conventional_cell_to_which_the_indices_refer": {"a_ang": 5.681}, "gap_eV": 0.31, "atoms": [{"element": "Ge", "neighbours_ang": "4 Ge at 2.460", "bader_charge_e": 0.0}]}, "guest_in_the_crystal_r2SCAN": {"distance_from_the_cut's_middle_ang": 1.25, "neighbours_ang": "1 Ge at 2.412, 3 Ge at 2.445", "bader_charge_e": -0.58, "expansion_along_the_normal_on_the_coarser_mesh_ang": -0.04, "that_on_the_finer_mesh_estimated_from_its_remaining_stress_ang": 0.04, "gap_eV": 0.0, "starts_on_the_coarser_mesh": [{"start": "one of the search's", "ended": "as the one given"}, {"start": "a shake of the best", "energy_eV": 0.01}], "structure": {"cell_ang": [[8.034, 0.0, 0.0], [4.017, 6.958, 0.0], [-4.017, 2.319, 16.36]], "atoms_ang": ["Ge 2.012 1.162 1.242", "Ge 4.017 2.319 2.060", "Ge 4.017 2.319 4.521", "Ge 6.028 3.481 5.322", "Ge 6.031 3.482 7.782", "Ge 8.034 4.638 8.622", "Ge 8.034 4.638 11.102", "Ge 10.063 5.810 11.862", "Ge 10.050 5.803 14.326", "Ge 4.017 4.634 1.242", "Ge 6.026 5.798 2.023", "Ge 6.039 5.790 4.490", "Ge 8.034 6.954 5.322", "Ge 8.034 6.951 7.782", "Ge 10.047 8.115 8.571", "Ge 10.041 8.118 11.032", "Ge 12.051 9.254 11.862", "Ge 12.051 9.268 14.326", "Ge 14.077 10.426 15.155", "Ge 6.022 1.162 1.242", "Ge 8.034 2.319 2.023", "Ge 8.034 2.335 4.490", "Ge 10.040 3.481 5.322", "Ge 10.037 3.482 7.782", "Ge 12.051 4.644 8.571", "Ge 12.051 4.636 11.032", "Ge 14.039 5.810 11.862", "Ge 14.052 5.803 14.326", "Ge 16.068 6.978 15.155", "Ge 8.034 4.638 1.180", "Ge 10.043 5.798 2.023", "Ge 10.029 5.790 4.490", "Ge 12.051 6.958 5.272", "Ge 12.051 6.958 7.742", "Ge 14.055 8.115 8.571", "Ge 14.062 8.118 11.032", "Ge 16.068 9.277 11.846", "Ge 16.068 9.277 14.303", "Ge 18.059 10.426 15.155", "P 12.051 6.958 15.127"]}}, "guest_on_a_face_r2SCAN": {"face": "upper", "height_over_the_host's_outermost_atom_ang": -0.42, "neighbours_ang": "1 Ge at 2.404, 2 Ge at 2.418", "bader_charge_e": -0.53, "moment_muB": 0.0, "slab_gap_eV": 0.0, "work_function_eV": {"upper_face": 4.92, "lower_face": 4.82}, "moment_muB_per_cell": 1.0, "starts_on_the_coarser_mesh": [{"start": "one of the search's", "energy_eV": 0.13, "face": "upper", "height_over_the_host's_outermost_atom_ang": -0.43, "neighbours_ang": "2 Ge at 2.408, 1 Ge at 2.420"}, {"start": "one of the search's", "energy_eV": 0.34, "face": "upper", "height_over_the_host's_outermost_atom_ang": -1.23, "neighbours_ang": "1 Ge at 2.339, 3 Ge at 2.465"}, {"start": "a trial of moments", "ended": "as the one given"}, {"start": "a shake of the best", "energy_eV": 0.0}], "structure": {"cell_ang": [[8.034, 0.0, 0.0], [4.017, 6.958, 0.0], [0.0, 0.0, 26.4]], "atoms_ang": ["Ge 2.519 1.475 5.811", "Ge 4.373 2.541 7.168", "Ge 4.011 2.324 9.579", "Ge 6.018 3.482 10.368", "Ge 6.026 3.479 12.810", "Ge 8.034 4.638 13.630", "Ge 8.057 4.641 16.095", "Ge 10.052 5.791 16.940", "Ge 10.192 5.773 19.405", "Ge 12.052 6.977 20.672", "Ge 4.594 4.985 6.946", "Ge 6.671 6.188 6.860", "Ge 5.945 5.761 9.411", "Ge 7.985 6.941 10.322", "Ge 8.034 6.958 12.810", "Ge 10.043 8.117 13.630", "Ge 10.054 8.103 16.105", "Ge 12.060 9.285 16.910", "Ge 12.199 9.208 19.405", "Ge 6.592 1.500 6.941", "Ge 8.670 2.702 6.866", "Ge 7.959 2.285 9.414", "Ge 9.999 3.459 10.324", "Ge 10.043 3.479 12.810", "Ge 12.051 4.638 13.630", "Ge 12.049 4.636 16.086", "Ge 14.071 5.767 16.928", "Ge 13.975 5.946 19.448", "Ge 16.123 6.933 20.086", "Ge 8.549 4.948 5.813", "Ge 10.398 6.014 7.172", "Ge 10.035 5.804 9.583", "Ge 12.043 6.963 10.367", "Ge 12.051 6.958 12.810", "Ge 14.060 8.117 13.630", "Ge 14.061 8.097 16.094", "Ge 16.071 9.272 16.878", "Ge 15.998 9.318 19.369", "Ge 18.142 10.501 19.689", "P 14.082 10.472 20.250"]}}, "clean_slab_r2SCAN": {"slab_gap_eV": 0.09, "work_function_eV": 4.82, "largest_move_from_the_crystal's_sites_ang": 0.6}, "rigid_opening_with_guests_r2SCAN": {"columns": ["opening_ang", "energy_J_per_m2", "traction_GPa", "gap_eV", "largest_moment_muB"], "rows": ["0 | 0.0 | -0.46 | 0.0 | –", "0.25 | 0.176 | 11.4 | 0.0 | –", "0.45 | 0.445 | 14.5 | 0.0 | –", "0.65 | 0.734 | 14.4 | 0.0 | –", "0.9 | 1.075 | 12.8 | 0.0 | 0.12", "1.4 | 1.614 | 8.23 | 0.0 | 0.24", "2.2 | 1.964 | 1.92 | 0.0 | 0.27", "apart | 2.072 | – | 0.04 | 0.28"]}, "rigid_opening_clean_r2SCAN": {"columns": ["opening_ang", "energy_J_per_m2", "traction_GPa", "gap_eV", "largest_moment_muB"], "rows": ["0 | 0.0 | 0.09 | 0.31 | –", "0.25 | 0.195 | 13.2 | 0.12 | –", "0.45 | 0.499 | 15.9 | 0.02 | –", "0.65 | 0.837 | 16.8 | 0.11 | –", "0.9 | 1.245 | 15.5 | 0.0 | –", "1.4 | 1.896 | 10.2 | 0.0 | –", "2.2 | 2.32 | 2.24 | 0.0 | 0.25", "apart | 2.442 | – | 0.0 | 0.27"]}, "run_times": ["r²SCAN relaxation of the crystal, in VASP (2 atoms): 154 s on 16 vCPUs (AMD EPYC).", "a search of cuts and their faces on the learned potential PET-MAD (10 atoms): 93 s on 16 vCPUs (AMD EPYC).", "r²SCAN relaxation of a slab, in VASP, 2 runs (10 atoms): 245 to 486 s each on 16 vCPUs (AMD EPYC).", "r²SCAN relaxation of a slab, from a shake, in VASP (10 atoms): 1,129 s on 16 vCPUs (Intel Xeon).", "a search of faces in a wider cell on the learned potential PET-MAD (40 atoms): 410 s on 16 vCPUs (AMD EPYC).", "r²SCAN relaxation of a slab, in VASP, 5 runs (40 atoms): 2,199 to 10,396 s each on 32 vCPUs (AMD EPYC, Intel Xeon).", "r²SCAN trial of moments, in VASP, 6 runs (40 atoms): 729 to 4,899 s each on 32 vCPUs (AMD EPYC, Intel Xeon).", "r²SCAN relaxation of a slab, from a shake, in VASP, 2 runs (40 atoms): 3,156 to 5,227 s each on 32 vCPUs (AMD EPYC, Intel Xeon).", "a search of a guest's sites on the learned potential PET-MAD (40 atoms): 212 s on 16 vCPUs (Intel Xeon).", "r²SCAN single point of the closed cell, in VASP, 5 runs (40 atoms): 205 to 1,346 s each on 32 vCPUs (AMD EPYC).", "r²SCAN single point of a slab, in VASP, 6 runs (40 atoms): 787 to 5,496 s each on 32 vCPUs (AMD EPYC, Intel Xeon).", "r²SCAN single point of a partly opened cut, in VASP, 13 runs (40 atoms): 1,304 to 4,751 s each on 32 vCPUs (AMD EPYC, Intel Xeon).", "PBEsol relaxation of the crystal, in VASP (2 atoms): 26 s on 16 vCPUs (AMD EPYC).", "PBEsol single point of the closed cell, in VASP, 2 runs (40 atoms): 326 to 461 s each on 32 vCPUs (AMD EPYC).", "PBEsol single point of a slab, in VASP, 6 runs (40 atoms): 789 to 4,779 s each on 32 vCPUs (AMD EPYC, Intel Xeon).", "PBEsol single point of a partly opened cut, in VASP, 2 runs (40 atoms): 1,819 to 2,626 s each on 32 vCPUs (AMD EPYC, Intel Xeon).", "r²SCAN+rVV10 single point of the closed cell, in VASP, 2 runs (40 atoms): 987 to 1,002 s each on 32 vCPUs (Intel Xeon).", "r²SCAN+rVV10 single point of a slab, in VASP, 4 runs (40 atoms): 1,341 to 5,613 s each on 32 vCPUs (AMD EPYC, Intel Xeon).", "r²SCAN+rVV10 single point of a partly opened cut, in VASP, 2 runs (40 atoms): 1,134 to 1,250 s each on 32 vCPUs (AMD EPYC).", "HSE06 single point of the closed cell, in VASP, 2 runs (40 atoms): 3,054 to 3,678 s each on 32 vCPUs (AMD EPYC).", "HSE06 single point of a slab, in VASP, 2 runs (40 atoms): 9,787 to 14,218 s each on 32 vCPUs (AMD EPYC).", "r²SCAN relaxation of the crystal with its guest, in VASP (40 atoms): 1,094 s on 32 vCPUs (AMD EPYC).", "r²SCAN relaxation of the crystal with its guest, from a shake, in VASP (40 atoms): 5,263 s on 32 vCPUs (AMD EPYC)."]}